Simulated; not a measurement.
{"material": "P-1 Fe₃Al₂Si₃(001) on R3m InSe(0001)", "family": "junctions of semiconductors and insulators", "design": {"substrate": "InSe R3m", "film": "Fe3Al2Si3", "fit": 1}, "method": "One abrupt interface between two stoichiometric slabs in vacuum, at 0 K, with the film strained to the substrate. Indices are on the axes of each space group's standard setting. Each crystal was relaxed beforehand in r²SCAN+rVV10 in VASP. The learned potential PET-MAD ranked its faces and endings, and with D3 chose the arrangement, and but for magnetic metals and some other magnets set the film's thinning and inner displacements and each slab's far face, which DFT holds as they are. r²SCAN+rVV10 in our DFT code (PAW, 480 eV, dipole correction) relaxed up to 6 Å on each side of the interface, and the same atoms of each slab alone, for up to three pairs of endings. The values are those of the pair with the highest work of separation less the cost of its two cuts, which is the potential's less what the bare slabs gain in DFT. Band edges are those of the unstrained bulk crystals in HSE06, plus any spin–orbit shift from r²SCAN in VASP, lined up by the atoms' potentials in each slab's middle, and followed to the interface along any field there.", "check_against_measurements": {"summary": "The valence offsets were compared with published measurements on 103 pairs, whatever face was measured, and the conduction offsets on 40, many of them derived from measured gaps. They were 0.91 and 0.93 eV off (root mean square). Half of the valence offsets were within 0.38 eV, but 19 missed by over 1 eV, and the worst by 3.9 eV. Sorted afterwards, those with a face that is said to be made neutral by a partly filled plane, or with a warning of a field, did no better than predicting no change, and those with a gap of over 6 eV were about 1.2 eV off. The work and the dipole are unchecked. About a fifth of the library was added after this comparison: most of its magnets, ordered alloys and semimetals, every crystal of over 24 atoms, and those with Pr, Nd or a noble gas.", "properties": {"valence offset": {"bar": "missed, with a mean error in a change of 0.92 eV, against a bar of 0.35 and 1.76 for predicting no change", "least_change_taken_as_resolved": "0.95 eV"}, "conduction offset": {"bar": "missed, with a mean error in a change of 0.70 eV, against a bar of 0.35 and 1.42 for predicting no change", "least_change_taken_as_resolved": "0.95 eV"}}}, "known_limit": "Our DFT code often warns that a k-mesh, which is shifted off Γ, lacks the crystal's symmetry. For 107 bulk crystals with that warning, the HSE06 gaps were within 0.1 eV of VASP's. Its effect on the slabs is untested.", "warnings": ["Nothing tests how far the two crystals would react in time, or whether this interface could be grown. Other faces, endings or oxygen contents can give very different values."], "caution": "Some of these results are doubtful; see the notes after them.", "substrate": {"formula": "InSe", "space_group": "R3m", "lattice_lengths_A": [4.022, 4.022, 25.297], "face": "(0001)", "cells_in_the_ending": 1, "outer_planes_before_relaxing": "Se, In at 1.3 Å", "on_the_relaxed_bare_face": "each element's outermost atom lies at a depth of 0.0 Å for Se and 1.3 Å for In", "hse06_gap_eV": 1.12, "r2scan_rvv10_gap_without_spin_orbit_coupling_eV": 0.8, "spin_orbit_coupling_included": true, "bare_ionisation_energy_eV": 5.68, "bare_electron_affinity_eV": 4.56}, "film": {"formula": "Fe3Al2Si3", "space_group": "P-1", "lattice_lengths_A": [4.556, 6.258, 7.379], "face": "(001)", "cells_in_the_ending": 1, "outer_planes_before_relaxing": "Al, Fe at 0.7 Å, Si at 1.1 Å, FeAl at 2.1 Å", "on_the_relaxed_bare_face": "each element's outermost atom lies at a depth of 0.0 Å for Al, 0.5 Å for Fe and 0.9 Å for Si", "note": "The lattice lengths are the unstrained crystal's, and the bare levels the strained film's.", "hse06_gap_eV": 1.0, "r2scan_rvv10_gap_without_spin_orbit_coupling_eV": 0.41, "spin_orbit_coupling_included": false, "bare_ionisation_energy_eV": 4.78, "bare_electron_affinity_eV": 3.77}, "fit": "3 cells of Fe₃Al₂Si₃(001) on 6 of InSe(0001), with [110] along [10-10], in 84.1 Å² and 264 atoms; the film is strained by +1.9% and −1.9% in the plane and +0.3% along its normal", "values": {"valence_offset_eV": 0.81, "conduction_offset_eV": 0.69, "work_of_separation_J_per_m2": 0.71, "shortest_distance_across_A": 2.37, "interface_dipole_eV": -0.09, "alignment": "staggered (type II), with the lower conduction edge in InSe and the higher valence edge in Fe₃Al₂Si₃"}, "standard_errors": {"valence_offset_eV": 0.2, "conduction_offset_eV": 0.2, "interface_dipole_eV": 0.2}, "definitions": {"valence_offset_eV": "The film's valence edge less the substrate's.", "conduction_offset_eV": "The film's conduction edge less the substrate's.", "work_of_separation_J_per_m2": "The energy to part the interface into two relaxed slabs, with the film still strained.", "shortest_distance_across_A": "The shortest distance between an atom of the substrate and one of the film.", "interface_dipole_eV": "How far joining raises the film's levels against the substrate's, from where a common vacuum level puts them.", "standard_errors": "Rough allowances for tied endings, a field in a slab, charge in r²SCAN's bands or a semimetal's gap on the k-mesh. They aren't statistical, and leave out the method's own error."}, "search": ["the learned potential PET-MAD, with D3's dispersion, relaxed 32 placings, and has a work of separation of 0.84 J/m² for this one", "InSe ends, before relaxing and in one cell of its face, in Se, In at 1.3 Å", "Fe₃Al₂Si₃ ends, before relaxing and in one cell of its face, in Al, Fe at 0.7 Å, Si at 1.1 Å, FeAl at 2.1 Å"], "other_endings": [], "bonding": "shortest distance across 2.37 Å (Fe–Se, the film's atom first); contacts within 1.17 times their covalent radii and 0.7 Å of both atoms' shortest: Fe–Se 3.6 per nm² at 2.37–2.43 Å, Al–Se 3.6 per nm² at 2.57–2.68 Å", "structure": {"cell_A": [[0.0, 6.966, 0.0], [-12.066, 0.0, 0.0], [0.0, 0.0, 64.8]], "symbols": "Se In In Se Se In In Se Se In In Se Se In In Se Se In In Se Se In In Se Se In In Se Se In In Se Se In In Se Se In In Se Se In In Se Se In In Se Se In In Se Se In In Se Se In In Se Se In In Se Se In In Se Se In In Se Al Fe Si Fe Al Si Fe Si Si Fe Si Al Fe Si Fe Al Al Fe Si Fe Al Si Fe Si Si Fe Si Al Fe Si Fe Al Al Fe Si Fe Al Si Fe Si Si Fe Si Al Fe Si Fe Al Al Fe Si Fe Al Si Fe Si Si Fe Si Al Fe Si Fe Al Al Fe Si Fe Al Si Fe Si Si Fe Si Al Fe Si Fe Al Al Fe Si Fe Al Si Fe Si Si Fe Si Al Fe Si Fe Al Al Fe Si Fe Al Si Fe Si Si Fe Si Al Fe Si Fe Al Al Fe Si Fe Al Si Fe Si Si Fe Si Al Fe Si Fe Al Al Fe Si Fe Al Si Fe Si Si Fe Si Al Fe Si Fe Al Al Fe Si Fe Al Si Fe Si Si Fe Si Al Fe Si Fe Al Al Fe Si Fe Al Si Fe Si Si Fe Si Al Fe Si Fe Al Al Fe Si Fe Al Si Fe Si Si Fe Si Al Fe Si Fe Al", "substrate_atoms": 72, "positions_from_the_learned_potential_A": [[-6.03, 3.49, 6.68], [-8.04, 2.33, 7.96], [-8.04, 2.32, 10.75], [-4.02, 0.0, 12.02], [-8.04, 2.32, 15.13], [-6.03, 1.16, 16.4], [-6.03, 1.16, 19.19], [-8.04, 2.32, 20.46], [-6.03, 1.16, 23.56], [-8.03, 6.96, 24.77], [-9.93, 3.45, 27.49], [-6.31, 1.21, 29.14], [-8.04, 0.01, 6.68], [-10.05, 5.81, 7.96], [-10.06, 5.81, 10.75], [-6.03, 3.48, 12.02], [-10.06, 5.81, 15.13], [-8.04, 4.64, 16.4], [-8.04, 4.64, 19.19], [-10.06, 5.81, 20.46], [-8.04, 4.64, 23.56], [-10.06, 3.5, 24.76], [-0.24, 6.76, 27.74], [-8.02, 4.6, 28.92], [-2.01, 3.49, 6.68], [-4.02, 2.33, 7.96], [-4.02, 2.32, 10.75], [-0.0, 0.0, 12.02], [-4.02, 2.32, 15.13], [-2.01, 1.16, 16.4], [-2.01, 1.16, 19.19], [-4.02, 2.32, 20.46], [-2.01, 1.16, 23.56], [-4.04, 0.0, 24.82], [-5.87, 3.56, 27.76], [-2.1, 1.23, 29.02], [-4.02, 0.01, 6.68], [-6.03, 5.81, 7.96], [-6.03, 5.81, 10.75], [-2.01, 3.48, 12.02], [-6.03, 5.81, 15.13], [-4.02, 4.64, 16.4], [-4.02, 4.64, 19.19], [-6.03, 5.81, 20.46], [-4.02, 4.64, 23.56], [-6.02, 3.48, 24.88], [-7.94, 6.82, 27.51], [-3.82, 4.91, 29.01], [-10.05, 3.49, 6.68], [-12.06, 2.33, 7.96], [-0.0, 2.32, 10.75], [-8.04, 0.0, 12.02], [-0.0, 2.32, 15.13], [-10.06, 1.16, 16.4], [-10.06, 1.16, 19.19], [0.0, 2.32, 20.46], [-10.06, 1.16, 23.56], [-0.01, 6.94, 24.87], [-1.88, 3.5, 27.65], [-10.05, 1.04, 28.55], [-12.06, 0.01, 6.68], [-2.01, 5.81, 7.96], [-2.01, 5.81, 10.75], [-10.06, 3.48, 12.02], [-2.01, 5.81, 15.13], [-12.07, 4.64, 16.4], [0.0, 4.64, 19.19], [-2.01, 5.81, 20.46], [-0.0, 4.64, 23.56], [-2.0, 3.49, 24.83], [-4.1, 0.23, 27.64], [-11.81, 4.33, 29.19], [-3.46, 6.73, 58.12], [-5.48, 0.88, 57.65], [-1.37, 0.82, 57.32], [-3.46, 2.05, 56.58], [-7.17, 6.84, 56.42], [-4.47, 0.13, 55.78], [-1.99, 6.69, 55.3], [-1.94, 2.19, 55.02], [-4.14, 3.0, 54.55], [-4.13, 5.45, 54.17], [-5.73, 0.43, 53.69], [-2.9, 0.56, 53.22], [-6.67, 5.47, 52.95], [-4.64, 4.51, 52.15], [-4.74, 6.77, 51.75], [-4.42, 2.12, 51.69], [-6.64, 1.16, 51.03], [-2.31, 1.16, 50.97], [-6.42, 5.74, 50.58], [-4.39, 4.78, 49.78], [-4.15, 0.43, 49.51], [-1.33, 0.55, 49.0], [-2.89, 2.47, 48.54], [-6.92, 0.25, 48.16], [-5.07, 5.76, 47.75], [-5.08, 1.22, 47.37], [-2.62, 0.81, 46.92], [-3.83, 3.26, 46.4], [-3.58, 5.87, 46.13], [-5.58, 0.27, 45.33], [-1.65, 0.21, 44.93], [-5.36, 4.85, 44.88], [-3.55, 1.57, 44.22], [-7.26, 6.21, 44.16], [-3.33, 6.14, 43.76], [-5.32, 0.54, 42.96], [-1.07, 0.83, 42.7], [-6.28, 5.6, 42.18], [-3.83, 5.2, 41.72], [-3.84, 0.65, 41.34], [-6.0, 1.52, 40.93], [-1.99, 1.62, 40.55], [-3.56, 3.54, 40.1], [-4.76, 5.98, 39.58], [-4.52, 1.63, 39.31], [-2.49, 0.68, 38.51], [-2.59, 2.93, 38.12], [-6.29, 0.61, 38.06], [-4.49, 4.29, 37.4], [-4.18, 6.62, 37.34], [-4.27, 1.9, 36.95], [-2.24, 0.95, 36.14], [-6.02, 5.86, 35.88], [-3.16, 5.98, 35.41], [-4.77, 0.94, 34.92], [-4.77, 3.41, 34.56], [-2.95, 1.89, 34.1], [-6.92, 6.69, 33.76], [-4.42, 6.21, 33.35], [-5.77, 1.86, 32.74], [-1.43, 2.06, 32.53], [-3.56, 3.17, 31.87], [-3.46, 5.38, 31.31], [-5.43, 6.55, 31.11], [-7.48, 2.08, 58.12], [-9.51, 3.2, 57.65], [-5.39, 3.14, 57.32], [-7.48, 4.37, 56.58], [-11.2, 2.2, 56.42], [-8.5, 2.45, 55.78], [-6.01, 2.05, 55.3], [-5.96, 4.51, 55.02], [-8.16, 5.32, 54.55], [-8.16, 0.81, 54.17], [-9.75, 2.76, 53.69], [-6.92, 2.88, 53.22], [-10.69, 0.82, 52.95], [-8.66, 6.83, 52.15], [-8.76, 2.12, 51.75], [-8.45, 4.45, 51.69], [-10.66, 3.49, 51.03], [-6.33, 3.49, 50.97], [-10.44, 1.1, 50.58], [-8.41, 0.14, 49.78], [-8.18, 2.75, 49.51], [-5.35, 2.88, 49.0], [-6.92, 4.79, 48.54], [-10.95, 2.57, 48.16], [-9.09, 1.11, 47.75], [-9.1, 3.54, 47.37], [-6.64, 3.13, 46.92], [-7.85, 5.58, 46.4], [-7.6, 1.23, 46.13], [-9.6, 2.59, 45.33], [-5.67, 2.53, 44.93], [-9.38, 0.21, 44.88], [-7.57, 3.89, 44.22], [-11.29, 1.57, 44.16], [-7.36, 1.5, 43.76], [-9.34, 2.86, 42.96], [-5.09, 3.16, 42.7], [-10.3, 0.96, 42.18], [-7.85, 0.55, 41.72], [-7.86, 2.97, 41.34], [-10.02, 3.84, 40.93], [-6.01, 3.95, 40.55], [-7.58, 5.86, 40.1], [-8.78, 1.34, 39.58], [-8.54, 3.95, 39.31], [-6.51, 3.0, 38.51], [-6.61, 5.25, 38.12], [-10.32, 2.93, 38.06], [-8.51, 6.62, 37.4], [-8.2, 1.97, 37.34], [-8.29, 4.23, 36.95], [-6.26, 3.27, 36.15], [-10.04, 1.21, 35.87], [-7.21, 1.34, 35.39], [-8.8, 3.27, 34.91], [-8.8, 5.73, 34.53], [-6.98, 4.22, 34.08], [-10.96, 2.06, 33.78], [-8.45, 1.64, 33.28], [-9.76, 4.19, 32.61], [-5.47, 4.34, 32.54], [-7.58, 5.59, 31.77], [-7.35, 0.89, 31.34], [-9.47, 1.91, 30.88], [-11.5, 4.4, 58.12], [-1.46, 5.52, 57.65], [-9.41, 5.46, 57.32], [-11.51, 6.7, 56.58], [-3.15, 4.52, 56.42], [-0.45, 4.77, 55.78], [-10.03, 4.37, 55.3], [-9.98, 6.83, 55.02], [-0.12, 0.68, 54.55], [-0.11, 3.13, 54.17], [-1.71, 5.08, 53.69], [-10.94, 5.2, 53.22], [-2.65, 3.14, 52.95], [-0.62, 2.19, 52.15], [-0.72, 4.45, 51.75], [-0.4, 6.77, 51.69], [-2.62, 5.81, 51.03], [-10.35, 5.81, 50.97], [-2.4, 3.42, 50.58], [-0.37, 2.46, 49.78], [-0.13, 5.07, 49.51], [-9.37, 5.2, 49.0], [-10.94, 0.15, 48.54], [-2.9, 4.89, 48.16], [-1.04, 3.43, 47.75], [-1.06, 5.86, 47.37], [-10.67, 5.45, 46.92], [-11.87, 0.93, 46.4], [-11.63, 3.55, 46.13], [-1.56, 4.92, 45.33], [-9.69, 4.85, 44.93], [-1.34, 2.53, 44.88], [-11.6, 6.21, 44.22], [-3.24, 3.89, 44.16], [-11.38, 3.82, 43.76], [-1.3, 5.19, 42.96], [-9.11, 5.48, 42.7], [-2.26, 3.28, 42.18], [-11.87, 2.87, 41.72], [-11.88, 5.29, 41.34], [-1.98, 6.16, 40.93], [-10.04, 6.27, 40.55], [-11.6, 1.21, 40.1], [-0.74, 3.66, 39.58], [-0.49, 6.27, 39.31], [-10.53, 5.32, 38.51], [-10.63, 0.61, 38.12], [-2.27, 5.25, 38.06], [-0.46, 1.97, 37.4], [-0.15, 4.29, 37.34], [-0.25, 6.55, 36.95], [-10.28, 5.6, 36.14], [-1.99, 3.54, 35.87], [-11.21, 3.66, 35.42], [-0.76, 5.61, 34.92], [-0.76, 1.06, 34.53], [-11.0, 6.54, 34.07], [-2.92, 4.37, 33.77], [-0.37, 3.94, 33.35], [-1.82, 6.55, 32.6], [-9.46, 6.73, 32.51], [-11.57, 0.97, 31.82], [-11.46, 3.22, 31.38], [-1.46, 4.28, 31.15]], "relaxed_positions_A": [[-6.03, 3.49, 6.68], [-8.04, 2.33, 7.96], [-8.04, 2.32, 10.75], [-4.02, 0.0, 12.02], [-8.04, 2.32, 15.13], [-6.03, 1.16, 16.4], [-6.03, 1.16, 19.19], [-8.04, 2.32, 20.46], [-6.03, 1.16, 23.56], [-8.03, 6.96, 24.76], [-9.98, 3.49, 27.47], [-6.34, 1.19, 29.17], [-8.04, 0.01, 6.68], [-10.05, 5.81, 7.96], [-10.06, 5.81, 10.75], [-6.03, 3.48, 12.02], [-10.06, 5.81, 15.13], [-8.04, 4.64, 16.4], [-8.04, 4.64, 19.19], [-10.06, 5.81, 20.46], [-8.04, 4.64, 23.56], [-10.07, 3.49, 24.74], [-0.3, 6.67, 27.77], [-8.03, 4.59, 28.89], [-2.01, 3.49, 6.68], [-4.02, 2.33, 7.96], [-4.02, 2.32, 10.75], [0.0, 0.0, 12.02], [-4.02, 2.32, 15.13], [-2.01, 1.16, 16.4], [-2.01, 1.16, 19.19], [-4.02, 2.32, 20.46], [-2.01, 1.16, 23.56], [-4.03, 0.01, 24.83], [-5.87, 3.54, 27.77], [-2.12, 1.24, 29.04], [-4.02, 0.01, 6.68], [-6.03, 5.81, 7.96], [-6.03, 5.81, 10.75], [-2.01, 3.48, 12.02], [-6.03, 5.81, 15.13], [-4.02, 4.64, 16.4], [-4.02, 4.64, 19.19], [-6.03, 5.81, 20.46], [-4.02, 4.64, 23.56], [-6.02, 3.48, 24.88], [-7.94, 6.83, 27.5], [-3.78, 4.89, 29.01], [-10.05, 3.49, 6.68], [-12.06, 2.33, 7.96], [0.0, 2.32, 10.75], [-8.04, 0.0, 12.02], [0.0, 2.32, 15.13], [-10.06, 1.16, 16.4], [-10.06, 1.16, 19.19], [0.0, 2.32, 20.46], [-10.06, 1.16, 23.56], [-0.01, 6.96, 24.91], [-1.8, 3.5, 27.66], [-10.09, 1.04, 28.47], [-12.06, 0.01, 6.68], [-2.01, 5.81, 7.96], [-2.01, 5.81, 10.75], [-10.06, 3.48, 12.02], [-2.01, 5.81, 15.13], [-12.07, 4.64, 16.4], [0.0, 4.64, 19.19], [-2.01, 5.81, 20.46], [0.0, 4.64, 23.56], [-1.99, 3.48, 24.84], [-4.13, 0.22, 27.67], [-11.77, 4.25, 29.31], [-3.47, 6.73, 58.14], [-5.49, 0.89, 57.68], [-1.38, 0.83, 57.34], [-3.47, 2.06, 56.61], [-7.18, 6.85, 56.45], [-4.48, 0.14, 55.81], [-1.99, 6.7, 55.33], [-1.94, 2.2, 55.05], [-4.15, 3.01, 54.57], [-4.14, 5.46, 54.2], [-5.74, 0.44, 53.72], [-2.91, 0.57, 53.24], [-6.68, 5.48, 52.97], [-4.65, 4.52, 52.17], [-4.75, 6.78, 51.78], [-4.43, 2.13, 51.72], [-6.65, 1.17, 51.06], [-2.32, 1.17, 51.0], [-6.43, 5.75, 50.61], [-4.4, 4.79, 49.81], [-4.16, 0.44, 49.54], [-1.33, 0.56, 49.02], [-2.9, 2.48, 48.57], [-6.93, 0.25, 48.19], [-5.08, 5.77, 47.77], [-5.09, 1.23, 47.4], [-2.63, 0.82, 46.94], [-3.84, 3.26, 46.42], [-3.59, 5.88, 46.16], [-5.59, 0.28, 45.36], [-1.66, 0.21, 44.96], [-5.37, 4.86, 44.91], [-3.56, 1.58, 44.24], [-7.27, 6.22, 44.19], [-3.34, 6.15, 43.79], [-5.33, 0.55, 42.99], [-1.07, 0.84, 42.72], [-6.29, 5.61, 42.21], [-3.84, 5.2, 41.75], [-3.84, 0.66, 41.37], [-6.01, 1.53, 40.96], [-2.0, 1.63, 40.58], [-3.56, 3.55, 40.13], [-4.77, 5.99, 39.61], [-4.52, 1.64, 39.34], [-2.5, 0.69, 38.54], [-2.59, 2.94, 38.14], [-6.3, 0.62, 38.09], [-4.49, 4.3, 37.43], [-4.19, 6.63, 37.37], [-4.28, 1.91, 36.97], [-2.25, 0.96, 36.18], [-6.03, 5.87, 35.9], [-3.18, 6.01, 35.42], [-4.79, 0.95, 34.95], [-4.79, 3.38, 34.57], [-2.96, 1.89, 34.13], [-6.94, 6.68, 33.79], [-4.44, 6.21, 33.36], [-5.73, 1.8, 32.76], [-1.45, 2.04, 32.55], [-3.59, 3.17, 31.9], [-3.46, 5.38, 31.3], [-5.46, 6.51, 31.11], [-7.49, 2.09, 58.14], [-9.51, 3.21, 57.68], [-5.4, 3.15, 57.34], [-7.49, 4.38, 56.61], [-11.2, 2.21, 56.45], [-8.51, 2.46, 55.81], [-6.02, 2.06, 55.33], [-5.97, 4.52, 55.05], [-8.17, 5.33, 54.57], [-8.16, 0.82, 54.2], [-9.76, 2.76, 53.72], [-6.93, 2.89, 53.24], [-10.7, 0.83, 52.97], [-8.67, 6.84, 52.17], [-8.77, 2.13, 51.78], [-8.46, 4.46, 51.72], [-10.67, 3.49, 51.06], [-6.34, 3.5, 51.0], [-10.45, 1.1, 50.61], [-8.42, 0.15, 49.81], [-8.18, 2.76, 49.54], [-5.36, 2.89, 49.02], [-6.92, 4.8, 48.57], [-10.95, 2.58, 48.19], [-9.1, 1.12, 47.77], [-9.11, 3.55, 47.4], [-6.65, 3.14, 46.94], [-7.86, 5.59, 46.42], [-7.61, 1.24, 46.16], [-9.61, 2.6, 45.36], [-5.68, 2.54, 44.96], [-9.39, 0.22, 44.91], [-7.58, 3.9, 44.24], [-11.3, 1.58, 44.19], [-7.36, 1.51, 43.79], [-9.35, 2.87, 42.99], [-5.1, 3.17, 42.72], [-10.31, 0.97, 42.21], [-7.86, 0.56, 41.75], [-7.87, 2.98, 41.37], [-10.03, 3.85, 40.96], [-6.02, 3.95, 40.58], [-7.59, 5.87, 40.13], [-8.79, 1.35, 39.61], [-8.55, 3.96, 39.34], [-6.52, 3.01, 38.54], [-6.62, 5.26, 38.14], [-10.32, 2.94, 38.09], [-8.52, 6.63, 37.43], [-8.21, 1.98, 37.37], [-8.3, 4.24, 36.97], [-6.28, 3.28, 36.18], [-10.05, 1.21, 35.9], [-7.23, 1.36, 35.4], [-8.82, 3.28, 34.93], [-8.81, 5.72, 34.54], [-6.99, 4.23, 34.12], [-10.98, 2.05, 33.81], [-8.47, 1.63, 33.29], [-9.7, 4.12, 32.63], [-5.49, 4.35, 32.55], [-7.59, 5.58, 31.81], [-7.36, 0.89, 31.36], [-9.5, 1.83, 30.85], [-11.51, 4.41, 58.14], [-1.47, 5.53, 57.68], [-9.42, 5.47, 57.34], [-11.51, 6.7, 56.61], [-3.16, 4.53, 56.45], [-0.46, 4.78, 55.81], [-10.04, 4.38, 55.33], [-9.99, 6.84, 55.05], [-0.13, 0.69, 54.57], [-0.12, 3.14, 54.2], [-1.72, 5.09, 53.72], [-10.95, 5.21, 53.24], [-2.66, 3.15, 52.97], [-0.63, 2.2, 52.17], [-0.72, 4.45, 51.78], [-0.41, 6.78, 51.72], [-2.63, 5.82, 51.06], [-10.36, 5.82, 51.0], [-2.41, 3.43, 50.61], [-0.37, 2.47, 49.81], [-0.14, 5.08, 49.54], [-9.38, 5.21, 49.02], [-10.95, 0.16, 48.57], [-2.91, 4.9, 48.19], [-1.05, 3.44, 47.77], [-1.07, 5.87, 47.4], [-10.67, 5.46, 46.94], [-11.88, 0.94, 46.42], [-11.63, 3.56, 46.16], [-1.56, 4.93, 45.36], [-9.7, 4.86, 44.96], [-1.35, 2.54, 44.91], [-11.6, 6.22, 44.24], [-3.25, 3.9, 44.19], [-11.39, 3.83, 43.79], [-1.31, 5.2, 42.99], [-9.12, 5.49, 42.72], [-2.27, 3.29, 42.21], [-11.88, 2.88, 41.75], [-11.89, 5.3, 41.37], [-1.99, 6.17, 40.96], [-10.04, 6.28, 40.58], [-11.61, 1.22, 40.13], [-0.75, 3.67, 39.61], [-0.5, 6.28, 39.34], [-10.54, 5.33, 38.54], [-10.64, 0.62, 38.14], [-2.28, 5.26, 38.09], [-0.47, 1.98, 37.43], [-0.16, 4.3, 37.37], [-0.25, 6.56, 36.97], [-10.29, 5.61, 36.17], [-2.0, 3.54, 35.9], [-11.23, 3.68, 35.43], [-0.78, 5.61, 34.94], [-0.76, 1.05, 34.56], [-11.01, 6.54, 34.09], [-2.93, 4.37, 33.79], [-0.38, 3.93, 33.37], [-1.74, 6.48, 32.65], [-9.49, 6.72, 32.53], [-11.56, 0.94, 31.84], [-11.46, 3.19, 31.4], [-1.48, 4.2, 31.16]], "largest_force_eV_per_A": 0.078}, "notes_on_the_results": {"warnings": ["Alone, the slab of Fe₃Al₂Si₃ has states deep in its gap, as a face that isn't fully reconstructed does. Its bare levels, the dipole and the work may therefore be far from a real surface's, and so may the line-up where the crystals hardly bond.", "In r²SCAN's narrower gaps the two crystals' bands overlap, so charge that passes between them may make the offsets too small."]}, "run_times": ["structure search with the learned potential PET-MAD and D3 (264 atoms): 381 s on 16 vCPUs (Intel Xeon).", "r²SCAN+rVV10 potentials and edges of a bulk crystal in our DFT code, 2 runs (4 to 16 atoms): 7 to 8 s each on 16 vCPUs (AMD EPYC, Intel Xeon).", "HSE06 band edges of a bulk crystal in our DFT code, 2 runs (4 to 16 atoms): 9 to 13 s each on 16 vCPUs (AMD EPYC).", "r²SCAN+rVV10 relaxation of a slab in our DFT code, 3 runs (72 to 264 atoms): 38 to 1,934 s each on 16 vCPUs (AMD EPYC, Intel Xeon).", "r²SCAN+rVV10 single point of a slab in our DFT code, 3 runs (72 to 264 atoms): 72 to 642 s each on 16 vCPUs (AMD EPYC)."]}